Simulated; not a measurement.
{"film": "amorphous In–Zn oxide (In:Zn = 1:1)", "defect": "one H in an oxygen vacancy", "series": "Single H atoms in oxygen vacancies in amorphous In–Zn oxide (In:Zn = 1:1), from site to site", "method": "Plane-wave PAW DFT in our DFT code, at the one k-point (¼, ¼, ¼) and at the film's own fixed lattice. r²SCAN found the structures, with the middle of a smooth cutoff at 330 eV in the searches and then at 540 eV. HSE06, DD-PBE0 and HISS are single points at those structures, at 510 eV. DD-PBE0 has 1/ε∞ = 0.248 of exact exchange, by the film's calculated ε∞, and HISS is a double range-separated hybrid. An even number of electrons was relaxed without spin, and then tested for a lower magnetic state in r²SCAN, but in the hybrids only at saddles with a narrow gap. \"HSE06, relaxed\" is no single point, but has each structure converged again in HSE06. At each charge DFT relaxed starting structures about the site, and for a full shell that stayed there a learned potential proposed more. The lowest form at the site was taken, which needn't be the lowest in the cell. Where hops were searched, it then settled, step by step, into any lower minimum that it reaches with its electrons kept, either over less than 0.2 eV or, if that minimum is no hop away, by a way no higher than its lowest hop. Values are for the settled form unless they say otherwise. Only forms with the H on metal were searched, and a hydroxyl beside trapped electrons may lie lower. Further electrons count as the defect's if a metal within 4.2 Å of the H has a good share of them, so their trap may be a new bond beside it. Some starts at −1 moved metals or an O by 1 to 3 Å to make room for one, and how fast such a form arises is unknown. The learned potential followed up only the first round of those starts, and only where that gave a new or lower form. A hop moves an O or H by over 1.5 Å to another site, or changes what an H is bonded to. It keeps any trapped electrons at every minimum and saddle on its way, and in r²SCAN has a barrier back of at least 0.15 eV. Its barrier is r²SCAN's highest saddle over the start, with no zero-point energy or correction for images. Where it has several, those within 0.1 eV of that one were tested too, and some lower ones, as where its prefactor is large. Its rate adds the waiting time over any of them that lengthens the wait by a quarter or more in some method. An untested one may still be the slowest. A rate is along that one way, and counts no time in any minimum but the start. A hop's end may fall further. A single hop may be undone, so these aren't the activation energies of diffusion. Climbing-image nudged elastic bands (NEBs) ran towards the likeliest neighbouring minima. A saddle was sought at each hump, and any that converged was relaxed down both sides, until saddles, or NEBs with no hump, joined the two ends, or a few rounds had run. The lowest hops found are given, with each sort of end in turn. Rates are from harmonic transition-state theory with quantum modes and no thermal expansion, times Skodje and Truhlar's tunnelling factor for a parabolic barrier. A prefactor is one saddle's rate divided by exp(−barrier/kT), so it includes the zero-point energy, which the barrier leaves out. Every method's rate has r²SCAN's prefactor, in which any other mode within 15 cm⁻¹ of zero counts as 15. The modes are the whole cell's, at the lower cutoff. Structures and charges are r²SCAN's. In, Ga and Zn count as bonded to O within 2.65, 2.35 and 2.5 Å, and to H within 2.45, 2.2 and 2.25. A bond to O is broken or made if it passes that by 0.15 Å on both sides. Coordinates are in Å from the O, the vacant site, the H or the middle of two H.", "film's_making": "The film is modelled by 7 cubic, periodic and stoichiometric cells of 162 atoms, with no surface and no hydrogen of their own. A learned potential cooled each from a melt, at 10 K/ps from 1,900 to 700 K, at no pressure. 5 more of this film's cells were dropped for beginning to crystallise. r²SCAN relaxed the cells to zero pressure, though a cube keeps a shear stress of about 1 GPa, and aged them: it put a vacancy (neutral, and +2) or a proton at each O, or a hydride beside each metal atom, relaxed, undid that and relaxed again, and kept any form that was over 0.04 eV lower with no O–O or metal–metal bond. A wider search can still find lower ones. A sputtered or ALD film isn't made so, and its structure may differ.", "known_errors": "At 34 sites r²SCAN's search was repeated with twice the effort and another seed. Of their 50 lowest barriers, 37 stayed within 0.05 eV. The rest moved by a median of 24%, and three several-fold, mostly as the defect began in another form. At the full cutoff and with opposite finite differences, 12 hops' r²SCAN prefactors moved by 0.08 of a decade (root mean square; 20%), but the harmonic approximation itself wasn't tested. Converged again in cells eight times as large, in r²SCAN at the lower cutoff, 61 barriers moved by 0.10 eV (root mean square; 12% of their mean), and most where the defect rearranges the film widely. Nine more had saddles whose filled level lay over r²SCAN's conduction edge or within 0.3 eV of it, and at least four of those ionised. Even with their electrons kept at the defect, the nine fell by 25% on average (17% in HSE06 at those structures), and two by over 75%. At the same structures, 31 r²SCAN barriers differed in VASP by 0.05 eV (root mean square; 6%). Against the RPA at the same structures, 36 barriers of defects with H were on average 12% lower in r²SCAN, and 7 to 8% in HSE06 and DD-PBE0, while HISS's scattered by 12%. For 24 of bare vacancies, the root mean square difference was 5% in HSE06 and DD-PBE0, 10% in r²SCAN and 14% in HISS.", "lab_check": "We found no measured barrier or rate that is known to be this defect's, so these values are unchecked. Models of films' anneals and transistors' drift that were built on like calculations have missed their tests against measurements.", "cell": {"atoms": "In36 Zn36 O90", "side_Å": 12.81, "film's_density_g/cm³": 6.32}, "site": "cell 7, site 151 (InZn3), an O that was chosen at random, apart from its cell's others", "charges": [{"charge": "+1", "start": {"vacant_O_site_in_the_perfect_film": {"its_metals_(and_how_many_O_each_has)": "Zn at 1.99 Å (4 O), Zn at 2.00 Å (4 O), In at 2.06 Å (5 O), Zn at 2.10 Å (4 O)", "Bader_charge_e": -1.27, "electron's_potential_energy_over_the_mean_at_O_eV": -0.31}, "hydrogen_is": "H on metal", "hydrogen": [{"nearest_O_Å": 2.814, "its_metals": "Zn at 1.86 Å (3 O), In at 1.91 Å (4 O), Zn at 1.98 Å (3 O)", "Bader_charge_e": -0.45}]}, "search": "49 relaxations at neighbouring places, 40 NEBs and 41 saddles", "hops": [{"hop": "from H on metal to a hydroxyl", "saddles_on_the_way": 2, "H_moves_Å": [2.32], "film's_change": {"furthest_move": "O by 1.18 Å", "move_over_0.5_Å": "3 O and 1 Zn", "bonds_broken": "2 In–O and 2 Zn–O", "bonds_made": "1 Zn–O"}, "saddle": {"its_unstable_mode_moves_most": "H", "hydrogen": [{"nearest_O_Å": 1.512, "its_metals": "In at 2.11 Å (3 O), Zn at 2.13 Å (3 O)", "Bader_charge_e": -0.01}], "atoms_within_3.5_Å_of_the_moving_H_xyz": "H 0.00 0.00 0.00; O -1.18 0.72 -0.61; In 1.53 -0.71 1.26; Zn -1.94 -0.76 0.45; Zn 0.66 -2.13 -0.98; Zn 0.66 2.09 2.14; In -0.85 3.02 -0.92; O -0.08 -1.89 -2.66; O 1.23 2.80 -1.27; O 3.30 0.25 0.39; O -2.65 0.18 2.05; O -0.74 3.07 1.21; Zn -3.05 0.80 -1.35; O 1.79 0.56 2.94; O -0.37 -2.03 2.81", "imaginary_wavenumber_cm⁻¹": 1249}, "end": {"hydrogen_is": "a hydroxyl", "hydrogen": [{"nearest_O_Å": 0.97, "next_O_Å": 2.57, "between_those_O_Å": 3.39, "nearest_O's_metals": "Zn at 1.98 Å (4 O), Zn at 2.10 Å (3 O), In at 2.46 Å (5 O)", "Bader_charge_e": 0.56}], "trapped_electrons": {"of_the_highest_filled_level": "In with 3 O has 18% (and gains 0.75 e), Zn with 3 O has 9% (and gains 0.23 e), Zn with 3 O has 7% (and gains 0.20 e)", "closest_of_those_metals": "In–Zn at 2.75 Å, against 3.05 in the perfect film"}}, "end_over_the_start_eV": {"r²SCAN": -0.58, "HSE06": -0.7, "DD-PBE0": -0.7, "HISS": -0.64, "HSE06, relaxed": -0.7}, "barrier_eV": {"r²SCAN": 0.93, "HSE06": 0.96, "DD-PBE0": 0.97, "HISS": 1.14, "HSE06, relaxed": 0.96}, "barrier's_range_across_methods": {"eV": 0.21, "percent_of_their_mean": 21}, "zero-point_change_eV": -0.11, "rates": {"100 °C": {"prefactor_THz": 16000.0, "log10_of_the_rate_per_second": {"r²SCAN": 3.6, "HSE06": 3.2, "DD-PBE0": 3.1, "HISS": 0.8, "HSE06, relaxed": 3.2}, "range_in_decades": 2.8, "H's_rate_over_D's": 4.0}, "250 °C": {"prefactor_THz": 4900.0, "log10_of_the_rate_per_second": {"r²SCAN": 6.7, "HSE06": 6.4, "DD-PBE0": 6.4, "HISS": 4.7, "HSE06, relaxed": 6.4}, "range_in_decades": 2.0, "H's_rate_over_D's": 2.2}, "400 °C": {"prefactor_THz": 3200.0, "log10_of_the_rate_per_second": {"r²SCAN": 8.5, "HSE06": 8.3, "DD-PBE0": 8.3, "HISS": 7.0, "HSE06, relaxed": 8.3}, "range_in_decades": 1.6, "H's_rate_over_D's": 1.8}}, "notes": ["Its prefactor is unusually large, as the modes are much softer at the saddle. The harmonic rate may be too high, or another of its saddles may limit it."]}, {"hop": "from H on metal to a hydroxyl", "saddles_on_the_way": 2, "H_moves_Å": [2.71], "film's_change": {"furthest_move": "O by 1.27 Å", "move_over_0.5_Å": "4 O, 1 Zn and 1 In", "bonds_broken": "2 In–O and 2 Zn–O", "bonds_made": "1 Zn–O"}, "saddle": {"its_unstable_mode_moves_most": "H", "hydrogen": [{"nearest_O_Å": 1.561, "its_metals": "In at 1.82 Å (3 O)", "Bader_charge_e": -0.07}], "atoms_within_3.5_Å_of_the_moving_H_xyz": "H 0.00 0.00 0.00; O -0.67 -0.81 1.15; In 1.66 0.63 -0.42; Zn -1.73 0.67 -1.36; In -1.43 0.97 1.97; O 0.56 -2.28 -1.28; In -1.20 -2.43 -0.15; O 1.80 1.94 1.24; O -2.35 -1.12 -1.36; Zn 0.57 -1.08 -2.72; O -2.68 1.49 0.25; Zn 0.06 -1.45 2.88; O 3.08 -0.93 -0.35; Zn 0.60 3.41 0.41", "imaginary_wavenumber_cm⁻¹": 962}, "end": {"hydrogen_is": "a hydroxyl", "hydrogen": [{"nearest_O_Å": 0.971, "next_O_Å": 2.62, "between_those_O_Å": 3.09, "nearest_O's_metals": "Zn at 2.06 Å (4 O), In at 2.21 Å (5 O), In at 2.24 Å (6 O)", "Bader_charge_e": 0.54}], "trapped_electrons": {"of_the_highest_filled_level": "In with 3 O has 20% (and gains 0.89 e), Zn with 3 O has 7% (and gains 0.15 e), Zn with 3 O has 6% (and gains 0.17 e)", "closest_of_those_metals": "In–Zn at 2.75 Å, against 3.05 in the perfect film"}}, "end_over_the_start_eV": {"r²SCAN": -0.06, "HSE06": -0.15, "DD-PBE0": -0.15, "HISS": -0.09, "HSE06, relaxed": -0.18}, "barrier_eV": {"r²SCAN": 1.03, "HSE06": 1.02, "DD-PBE0": 1.03, "HISS": 1.09, "HSE06, relaxed": 1.01}, "barrier's_range_across_methods": {"eV": 0.08, "percent_of_their_mean": 8}, "zero-point_change_eV": -0.03, "rates": {"100 °C": {"prefactor_THz": 230.0, "log10_of_the_rate_per_second": {"r²SCAN": 0.5, "HSE06": 0.5, "DD-PBE0": 0.5, "HISS": -0.4, "HSE06, relaxed": 0.7}, "range_in_decades": 1.1, "H's_rate_over_D's": 2.2}, "250 °C": {"prefactor_THz": 150.0, "log10_of_the_rate_per_second": {"r²SCAN": 4.3, "HSE06": 4.3, "DD-PBE0": 4.3, "HISS": 3.7, "HSE06, relaxed": 4.4}, "range_in_decades": 0.8, "H's_rate_over_D's": 1.7}, "400 °C": {"prefactor_THz": 130.0, "log10_of_the_rate_per_second": {"r²SCAN": 6.4, "HSE06": 6.5, "DD-PBE0": 6.4, "HISS": 5.9, "HSE06, relaxed": 6.6}, "range_in_decades": 0.6, "H's_rate_over_D's": 1.6}}}, {"hop": "from H on metal to a hydroxyl", "saddles_on_the_way": 2, "H_moves_Å": [2.82], "film's_change": {"furthest_move": "O by 1.28 Å", "move_over_0.5_Å": "4 O and 1 Zn", "bonds_broken": "3 In–O and 1 Zn–O", "bonds_made": "1 Zn–O"}, "saddle": {"its_unstable_mode_moves_most": "H", "hydrogen": [{"nearest_O_Å": 1.503, "its_metals": "Zn at 1.75 Å (3 O), In at 1.87 Å (3 O)", "Bader_charge_e": -0.07}], "atoms_within_3.5_Å_of_the_moving_H_xyz": "H 0.00 0.00 0.00; O -0.06 -1.47 -0.32; Zn 0.15 -0.02 -1.74; In 1.17 1.29 0.67; O -1.08 -0.13 2.25; In -1.74 -1.69 0.98; O 2.60 -0.26 0.75; Zn -2.34 1.36 -0.32; O -2.96 -0.41 -0.20; Zn 2.62 -1.25 -0.95; O 1.99 -0.11 -2.43; O -0.63 0.15 -3.39; Zn 0.28 -3.30 -1.00; Zn 2.32 -1.46 2.14", "imaginary_wavenumber_cm⁻¹": 1108}, "end": {"hydrogen_is": "a hydroxyl", "hydrogen": [{"nearest_O_Å": 0.992, "next_O_Å": 1.7, "between_those_O_Å": 2.65, "nearest_O's_metals": "Zn at 2.01 Å (4 O), In at 2.17 Å (6 O), Zn at 2.18 Å (3 O)", "Bader_charge_e": 0.6}], "trapped_electrons": {"of_the_highest_filled_level": "In with 3 O has 16% (and gains 0.73 e), Zn with 3 O has 9% (and gains 0.28 e), Zn with 3 O has 7% (and gains 0.17 e)", "closest_of_those_metals": "In–Zn at 2.65 Å, against 3.05 in the perfect film"}}, "end_over_the_start_eV": {"r²SCAN": -0.67, "HSE06": -0.83, "DD-PBE0": -0.82, "HISS": -0.8, "HSE06, relaxed": -0.85}, "barrier_eV": {"r²SCAN": 1.25, "HSE06": 1.23, "DD-PBE0": 1.24, "HISS": 1.3, "HSE06, relaxed": 1.23}, "barrier's_range_across_methods": {"eV": 0.07, "percent_of_their_mean": 6}, "zero-point_change_eV": -0.03, "rates": {"100 °C": {"prefactor_THz": 310.0, "log10_of_the_rate_per_second": {"r²SCAN": -2.4, "HSE06": -2.2, "DD-PBE0": -2.3, "HISS": -3.0, "HSE06, relaxed": -2.1}, "range_in_decades": 0.9, "H's_rate_over_D's": 2.4}, "250 °C": {"prefactor_THz": 190.0, "log10_of_the_rate_per_second": {"r²SCAN": 2.2, "HSE06": 2.4, "DD-PBE0": 2.3, "HISS": 1.8, "HSE06, relaxed": 2.4}, "range_in_decades": 0.7, "H's_rate_over_D's": 1.8}, "400 °C": {"prefactor_THz": 160.0, "log10_of_the_rate_per_second": {"r²SCAN": 4.8, "HSE06": 5.0, "DD-PBE0": 4.9, "HISS": 4.5, "HSE06, relaxed": 5.0}, "range_in_decades": 0.5, "H's_rate_over_D's": 1.6}}}]}], "note_on_the_runs": "A run of rough relaxations has up to four, with the time of all and the steps of the longest.", "run_times": ["rough r²SCAN relaxations of a search, in our DFT code, 15 runs (162 atoms): 296 to 609 s each on 8 vCPUs (AMD EPYC).", "rough r²SCAN bands, with their saddles and descents, in our DFT code, 40 runs (162 atoms): 147 to 2,430 s each on 8 vCPUs (AMD EPYC).", "r²SCAN saddle search and single point, in our DFT code, 3 runs (162 atoms): 265 to 370 s each on 8 vCPUs (AMD EPYC).", "single points in HSE06, DD-PBE0, HISS, with the search for lower states, in our DFT code, 6 runs (162 atoms): 40 to 48 s each on one H200.", "HSE06 saddle search and single point, in our DFT code, 3 runs (162 atoms): 26 to 31 s each on one H200.", "r²SCAN relaxation and single point, in our DFT code, 3 runs (162 atoms): 186 to 292 s each on 8 vCPUs (AMD EPYC, Intel Xeon).", "HSE06 relaxation and single point, in our DFT code, 3 runs (162 atoms): 19 to 24 s each on one H200.", "the whole cell's rough r²SCAN force constants, by finite differences, in our DFT code, 4 runs (162 atoms): 148 to 169 s each on one H200."]}